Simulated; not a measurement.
{"subject": "a clean grain boundary", "material": "NiSi2 (fluorite)", "boundary": "Σ3 (110)/(114)[1-10] asymmetric tilt boundary", "method": "Plane-wave PAW DFT in our DFT code, at 0 K, without vibrations or spin–orbit coupling. The cell is a periodic bicrystal of 126 atoms, with two equivalent boundaries about 14 Å apart. r²SCAN relaxed its atoms (to 0.01 eV/Å, from a shaken start in place of the program's test for saddles) and its third vector, with the other two held at r²SCAN's bulk lattice. The boundary's energy is the bicrystal's excess over the perfect crystal, on the same k-points in the plane. The work of separation is the energy to part one boundary into two faces in the same repeat, so it has no plastic work and no larger reconstruction. The faces are as the cut leaves them, and may keep part of the boundary. r²SCAN relaxed the faces on a coarser mesh, and their energy is on the bicrystal's. The values in PBEsol and RPBE are single points on r²SCAN's structures, scaled evenly to each method's own bulk volume. The bicrystal's mesh has 64 k-points, a Gaussian smearing of 0.15 eV is extrapolated to none, and the smooth cutoff's middle is 480 eV in r²SCAN, 450 eV in PBEsol and 450 eV in RPBE. The search for lower electronic states was on for these energies.", "search": "Potentials only proposed the structures. 5,118 trials, many with annealing, varied the grains' slide and the boundary's number of atoms, in one coincidence cell alone, at the crystal's own composition. Most ran on the learned potential NEP89, and the learned potential PET-MAD ranked the best. The first two searches, which were independent, did not end on the same energy. r²SCAN relaxed 3 candidates, and this is the lowest that ended soundly, or the simplest within 0.003 J/m² plus 0.7% of it. The cut is the weakest that the potential found among 96 flat and wavy ones, with the two weakest compared in r²SCAN.", "lab_check": "Our energies of conducting compounds' boundaries have no lab check, as we found no usable measurement.", "our_tests": "These are of samples from all our crystals. Of 62 boundaries searched again, about three times as long and from other seeds, 4 fell by 3 to 5% in energy and no other by over 1%. In 30, grains 1.7 times as thick changed the energy by 1.3% on average (at most 6.5%), and the excess volume by 0.03 Å (10% of its mean). Relaxing 13 again, with no symmetry and the program's own tolerances and test for saddles, left 12 within 0.5%, while one grain of the other transformed. On six, VASP's r²SCAN was within 3% of our DFT code's in the work of separation, and in the energy within 4%, or 0.003 J/m² for a twin of 0.02.", "doubts": ["Its work of separation is an upper bound, as a larger repeat or a further search may find a weaker cut."], "geometry": {"disorientation_deg": 60.0, "lower_grain's_directions": {"x": "[1-10]", "y": "[00-1]"}, "r²SCAN_lattice_constants_A": [5.386, 5.386, 5.386], "in_series": ["the misorientation of the (111) twin, on other planes through [1-10], at 35.3° (the plane's inclination to (111))"]}, "boundary_energy_J_m2": {"r²SCAN": 0.861, "PBEsol": 0.841, "RPBE": 0.734}, "r²SCAN_form": {"about": "A bond joins unlike atoms within 2.92 Å, so any between like atoms go uncounted. An atom is disturbed if its nearest shells, of twelve or more atoms, lie, as a root mean square, over a tenth of the shortest bond from their places in either grain. A hole's radius is the distance from its middle to the nearest nucleus. Counts are for one boundary.", "excess_volume_A3_per_A2": 0.33, "repeat_in_coincidence_cells": 1, "repeat's_area_A2": 61.5, "the_boundary's_plane_is": "no mirror or glide plane", "disturbed_atoms_per_nm2": 48.7, "net_bonds_missing_per_nm2": 11.4, "bonds_cut_in_separation_per_nm2": 13.0, "shortest_distances_A": {"bicrystal": {"Ni–Ni": 2.42, "Ni–Si": 2.2, "Si–Si": 2.36}, "bulk": {"Ni–Ni": 3.81, "Ni–Si": 2.33, "Si–Si": 2.69}}, "roomiest_hole's_radius_A": {"bicrystal": 2.46, "bulk": 2.33}}, "r²SCAN_sites": {"about": "The 12 most disturbed of the boundary's unlike sites, and then the bulk's.", "columns": ["element", "height_over_the_boundary_A", "in_each_repeat", "bonds", "shortest_bond_A", "mean_bond_A", "voronoi_volume_A3", "bader_charge_e"], "rows": [["Ni", -1.08, 1, 6, 2.2, 2.29, 12.7, -0.8], ["Si", -0.47, 1, 5, 2.35, 2.45, 14.1, 0.4], ["Si", -1.0, 1, 3, 2.24, 2.3, 14.6, 0.23], ["Si", 0.88, 1, 2, 2.3, 2.3, 16.5, 0.26], ["Si", -1.0, 1, 3, 2.3, 2.33, 15.9, 0.32], ["Si", -0.88, 1, 3, 2.28, 2.33, 14.9, 0.39], ["Ni", -0.55, 1, 8, 2.33, 2.37, 12.0, -0.76], ["Si", -0.67, 1, 4, 2.38, 2.42, 14.6, 0.32], ["Ni", 2.16, 1, 7, 2.24, 2.31, 12.2, -0.93], ["Si", 1.3, 1, 3, 2.33, 2.37, 15.0, 0.36], ["Ni", 0.95, 1, 6, 2.25, 2.3, 12.5, -0.79], ["Si", 0.08, 1, 3, 2.34, 2.35, 15.2, 0.32], ["Ni", "bulk", null, 8, 2.33, 2.33, 11.0, -0.98], ["Si", "bulk", null, 4, 2.33, 2.33, 14.0, 0.49]]}, "r²SCAN_other_forms": [{"repeat_in_coincidence_cells": 1, "boundary_energy_J_m2": 0.891, "excess_volume_A3_per_A2": 0.26}, {"repeat_in_coincidence_cells": 1, "boundary_energy_J_m2": 0.894, "excess_volume_A3_per_A2": 0.24}], "r²SCAN_structure": {"about": "The relaxed bicrystal, in Cartesian Å. One boundary lies at z = 13.66, and the other at about 1.", "cell": [[3.809, 0.0, 0.0], [0.0, 16.158, 0.0], [0.0, -6.2, 27.326]], "atoms": ["Si 1.90 3.44 0.48", "Si 0.00 9.32 1.03", "Ni 1.90 5.70 1.11", "Si 0.00 1.52 1.23", "Ni 1.90 0.03 1.40", "Si 0.00 14.94 1.44", "Si 0.00 6.97 1.56", "Si 0.00 11.85 1.56", "Ni 1.90 10.56 1.64", "Si 1.90 4.03 3.00", "Si 1.90 1.38 3.23", "Si 1.90 14.81 3.24", "Si 1.90 6.69 3.25", "Ni 0.00 2.70 3.30", "Si 1.90 12.08 3.31", "Ni 0.00 13.44 3.34", "Si 1.90 9.39 3.51", "Ni 0.00 8.07 3.51", "Si 0.00 4.01 5.12", "Si 0.00 1.32 5.12", "Ni 1.90 5.35 5.15", "Ni 1.90 -0.03 5.19", "Si 0.00 14.80 5.21", "Si 0.00 6.66 5.25", "Si 0.00 9.49 5.27", "Si 0.00 12.18 5.27", "Ni 1.90 10.85 5.35", "Si 1.90 3.97 7.00", "Si 1.90 6.72 7.04", "Ni 0.00 2.63 7.05", "Si 1.90 1.31 7.08", "Ni 0.00 8.08 7.11", "Si 1.90 -1.31 7.14", "Ni 0.00 13.53 7.17", "Si 1.90 9.44 7.18", "Si 1.90 12.19 7.22", "Ni 1.90 5.31 8.88", "Si 0.00 3.98 8.95", "Si 0.00 6.67 8.95", "Si 0.00 9.50 8.97", "Si 0.00 1.36 9.02", "Ni 1.90 0.03 9.03", "Ni 1.90 10.81 9.08", "Si 0.00 -1.32 9.10", "Si 0.00 12.15 9.10", "Ni 0.00 8.09 10.71", "Si 1.90 6.77 10.72", "Ni 0.00 2.72 10.88", "Si 1.90 4.08 10.91", "Ni 0.00 13.46 10.92", "Si 1.90 9.47 10.98", "Si 1.90 1.35 10.98", "Si 1.90 -1.38 10.99", "Si 1.90 12.12 11.22", "Ni 1.90 5.60 12.58", "Si 0.00 4.31 12.66", "Si 0.00 9.19 12.66", "Si 0.00 1.22 12.79", "Ni 1.90 -0.03 12.82", "Si 0.00 -1.52 12.99", "Ni 1.90 10.46 13.12", "Si 0.00 6.84 13.19", "Si 1.90 12.72 13.74", "Si 0.00 10.96 14.43", "Si 0.00 2.88 14.54", "Ni 1.90 6.92 14.61", "Si 1.90 0.88 14.97", "Ni 0.00 -2.92 15.01", "Si 1.90 9.13 15.08", "Si 0.00 -0.67 15.70", "Si 0.00 7.29 15.76", "Ni 1.90 3.04 15.82", "Si 1.90 5.35 16.25", "Si 1.90 -2.56 16.32", "Ni 0.00 9.65 16.36", "Si 0.00 11.87 16.95", "Si 0.00 3.61 17.01", "Ni 1.90 -0.38 17.07", "Si 1.90 10.00 17.59", "Ni 0.00 5.86 17.62", "Si 1.90 1.84 17.72", "Si 0.00 8.15 18.17", "Ni 1.90 -3.91 18.25", "Si 0.00 0.07 18.29", "Si 1.90 6.30 18.83", "Si 1.90 -1.71 18.93", "Ni 0.00 2.30 18.99", "Ni 1.90 8.57 19.43", "Si 0.00 -3.50 19.50", "Si 0.00 4.55 19.52", "Si 1.90 10.81 20.08", "Ni 0.00 -1.28 20.21", "Si 1.90 2.73 20.22", "Si 0.00 9.00 20.69", "Ni 1.90 4.98 20.78", "Si 0.00 0.96 20.86", "Si 1.90 7.22 21.33", "Ni 0.00 11.23 21.34", "Si 1.90 -0.85 21.47", "Si 0.00 5.41 22.03", "Si 0.00 -2.70 22.05", "Ni 1.90 1.39 22.12", "Ni 0.00 7.66 22.56", "Si 1.90 -4.49 22.62", "Si 1.90 3.66 22.72", "Si 0.00 9.89 23.26", "Ni 1.90 -2.29 23.30", "Si 0.00 1.81 23.38", "Si 1.90 8.12 23.83", "Ni 0.00 4.10 23.93", "Si 1.90 -0.05 23.96", "Ni 1.90 10.34 24.48", "Si 0.00 6.35 24.54", "Si 0.00 -1.91 24.60", "Ni 0.00 0.31 25.19", "Si 1.90 -3.64 25.23", "Si 1.90 4.61 25.30", "Ni 1.90 6.92 25.73", "Si 0.00 2.67 25.79", "Si 0.00 -5.53 25.85", "Si 1.90 0.83 26.47", "Ni 0.00 -3.28 26.54", "Si 1.90 9.08 26.58", "Ni 1.90 3.04 26.94", "Si 0.00 7.08 27.01", "Si 0.00 -1.01 27.12"]}, "run_times": ["search for the boundary's low forms, on the learned potential NEP89 (in LAMMPS) and the learned potential PET-MAD, 4 runs: 1,464 to 2,013 s each on 16 vCPUs (AMD EPYC, Intel Xeon).", "r²SCAN relaxation of the bulk, in our DFT code (3 atoms): 19 s on 16 vCPUs (AMD EPYC).", "r²SCAN relaxation of one form of the boundary, with single points of it and of the perfect crystal, in our DFT code, 2 runs (147 atoms): 412 to 939 s each on 32 vCPUs (AMD EPYC, Intel Xeon).", "r²SCAN relaxation of one form of the boundary, with single points of it and of the perfect crystal, in our DFT code (126 atoms): 521 s on 16 vCPUs (AMD EPYC).", "r²SCAN single points of the bicrystal and the perfect crystal, in our DFT code, 3 runs (126 to 147 atoms): 1,138 to 3,622 s each on 32 vCPUs (AMD EPYC).", "search for the weakest cut, on the learned potential PET-MAD (126 atoms): 96 s on 16 vCPUs (Intel Xeon).", "r²SCAN relaxation and single point of the cleaved cell, in our DFT code, 2 runs (126 atoms): 636 to 819 s each on 32 vCPUs (AMD EPYC).", "PBEsol relaxation of the bulk, in our DFT code (3 atoms): 17 s on 16 vCPUs (AMD EPYC).", "PBEsol single points of the bicrystal and the perfect crystal, in our DFT code (126 atoms): 814 s on 16 vCPUs (Intel Xeon).", "PBEsol single point of the cleaved cell, in our DFT code (126 atoms): 288 s on 32 vCPUs (AMD EPYC).", "RPBE relaxation of the bulk, in our DFT code (3 atoms): 24 s on 16 vCPUs (AMD EPYC).", "RPBE single points of the bicrystal and the perfect crystal, in our DFT code (126 atoms): 619 s on 16 vCPUs (AMD EPYC).", "RPBE single point of the cleaved cell, in our DFT code (126 atoms): 350 s on 32 vCPUs (AMD EPYC)."]}